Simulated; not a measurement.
{"material": "Pnnm RuP₂(010) on Fm-3m RbI(110)", "family": "junctions of semiconductors and insulators", "design": {"substrate": "RbI", "film": "RuP2", "fit": 1}, "method": "One abrupt interface between two stoichiometric slabs in vacuum, at 0 K, with the film strained to the substrate. Indices are on the axes of each space group's standard setting. Each crystal was relaxed beforehand in r²SCAN+rVV10 in VASP. The learned potential PET-MAD ranked its faces and endings, and with D3 chose the arrangement, and but for magnetic metals and some other magnets set the film's thinning and inner displacements and each slab's far face, which DFT holds as they are. r²SCAN+rVV10 in our DFT code (PAW, 480 eV, dipole correction) relaxed up to 6 Å on each side of the interface, and the same atoms of each slab alone, for up to three pairs of endings. The values are those of the pair with the highest work of separation less the cost of its two cuts, which is the potential's less what the bare slabs gain in DFT. Band edges are those of the unstrained bulk crystals in HSE06, plus any spin–orbit shift from r²SCAN in VASP, lined up by the atoms' potentials in each slab's middle, and followed to the interface along any field there.", "check_against_measurements": {"summary": "The valence offsets were compared with published measurements on 103 pairs, whatever face was measured, and the conduction offsets on 40, many of them derived from measured gaps. They were 0.91 and 0.93 eV off (root mean square). Half of the valence offsets were within 0.38 eV, but 19 missed by over 1 eV, and the worst by 3.9 eV. Sorted afterwards, those with a face that is said to be made neutral by a partly filled plane, or with a warning of a field, did no better than predicting no change, and those with a gap of over 6 eV were about 1.2 eV off. The work and the dipole are unchecked. About a fifth of the library was added after this comparison: most of its magnets, ordered alloys and semimetals, every crystal of over 24 atoms, and those with Pr, Nd or a noble gas.", "properties": {"valence offset": {"bar": "missed, with a mean error in a change of 0.92 eV, against a bar of 0.35 and 1.76 for predicting no change", "least_change_taken_as_resolved": "0.95 eV"}, "conduction offset": {"bar": "missed, with a mean error in a change of 0.70 eV, against a bar of 0.35 and 1.42 for predicting no change", "least_change_taken_as_resolved": "0.95 eV"}}}, "known_limit": "Our DFT code often warns that a k-mesh, which is shifted off Γ, lacks the crystal's symmetry. For 107 bulk crystals with that warning, the HSE06 gaps were within 0.1 eV of VASP's. Its effect on the slabs is untested.", "warnings": ["Nothing tests how far the two crystals would react in time, or whether this interface could be grown. Other faces, endings or oxygen contents can give very different values."], "substrate": {"formula": "RbI", "space_group": "Fm-3m", "lattice_lengths_A": [7.315, 7.315, 7.315], "face": "(110)", "cells_in_the_ending": 1, "outer_planes_before_relaxing": "RbI, RbI at 2.6 Å", "on_the_relaxed_bare_face": "each element's outermost atom lies at a depth of 0.0 Å for I and 0.1 Å for Rb", "hse06_gap_eV": 4.61, "r2scan_rvv10_gap_without_spin_orbit_coupling_eV": 4.42, "spin_orbit_coupling_included": true, "bare_ionisation_energy_eV": 5.94, "bare_electron_affinity_eV": 1.33}, "film": {"formula": "RuP2", "space_group": "Pnnm", "lattice_lengths_A": [5.105, 5.891, 2.889], "face": "(010)", "cells_in_the_ending": 1, "outer_planes_before_relaxing": "P, Ru at 0.7 Å, P at 1.5 Å, P at 2.9 Å", "on_the_relaxed_bare_face": "each element's outermost atom lies at a depth of 0.0 Å for P and 0.9 Å for Ru", "note": "The lattice lengths are the unstrained crystal's, and the bare levels the strained film's.", "hse06_gap_eV": 1.05, "r2scan_rvv10_gap_without_spin_orbit_coupling_eV": 0.61, "spin_orbit_coupling_included": true, "bare_ionisation_energy_eV": 6.24, "bare_electron_affinity_eV": 5.19}, "fit": "5 cells of RuP₂(010) on 2 of RbI(110), with [100] along [1-10], in 75.7 Å² and 148 atoms; the film is strained by +1.3% and +1.3% in the plane and −0.3% along its normal", "values": {"valence_offset_eV": 1.03, "conduction_offset_eV": -2.53, "work_of_separation_J_per_m2": 0.51, "shortest_distance_across_A": 3.05, "interface_dipole_eV": 1.33, "alignment": "straddling (type I), with the lower conduction edge in RuP₂ and the higher valence edge in RuP₂"}, "standard_errors": {}, "definitions": {"valence_offset_eV": "The film's valence edge less the substrate's.", "conduction_offset_eV": "The film's conduction edge less the substrate's.", "work_of_separation_J_per_m2": "The energy to part the interface into two relaxed slabs, with the film still strained.", "shortest_distance_across_A": "The shortest distance between an atom of the substrate and one of the film.", "interface_dipole_eV": "How far joining raises the film's levels against the substrate's, from where a common vacuum level puts them."}, "search": ["the learned potential PET-MAD, with D3's dispersion, relaxed 32 placings, and has a work of separation of 0.56 J/m² for this one", "RbI ends, before relaxing and in one cell of its face, in RbI, RbI at 2.6 Å", "RuP₂ ends, before relaxing and in one cell of its face, in P, Ru at 0.7 Å, P at 1.5 Å, P at 2.9 Å"], "other_endings": [], "bonding": "shortest distance across 3.05 Å (Ru–I, the film's atom first); contacts within 1.17 times their covalent radii and 0.7 Å of both atoms' shortest: Ru–I 2.6 per nm² at 3.05 Å, Ru–Rb 4.0 per nm² at 3.38–3.71 Å, P–Rb 5.3 per nm² at 3.45–3.59 Å", "structure": {"cell_A": [[5.173, 0.0, 0.0], [0.0, 14.63, 0.0], [0.0, 0.0, 53.76]], "symbols": "Rb I Rb I Rb I Rb I Rb I Rb I Rb I Rb I Rb I Rb I Rb I Rb I Rb I Rb I P Ru P P Ru P P Ru P P Ru P P Ru P P Ru P P Ru P P Ru P P Ru P P Ru P P Ru P P Ru P P Ru P P Ru P P Ru P P Ru P P Ru P P Ru P P Ru P P Ru P P Ru P P Ru P P Ru P P Ru P P Ru P P Ru P P Ru P P Ru P P Ru P P Ru P P Ru P P Ru P P Ru P P Ru P P Ru P P Ru P P Ru P P Ru P P Ru P P Ru P", "substrate_atoms": 28, "positions_from_the_learned_potential_A": [[0.0, 7.32, 7.18], [0.0, 3.66, 7.1], [2.59, 3.66, 9.63], [2.58, 0.0, 9.62], [0.0, 0.0, 12.25], [5.17, 3.66, 12.25], [2.59, 3.66, 14.83], [2.59, 0.0, 14.83], [0.0, 0.0, 17.42], [0.0, 3.66, 17.42], [2.65, 3.67, 20.1], [2.58, 14.62, 19.95], [5.14, 14.61, 22.39], [0.12, 3.78, 22.64], [0.0, 0.0, 7.18], [0.0, 10.98, 7.1], [2.59, 10.98, 9.63], [2.58, 7.32, 9.62], [0.0, 7.32, 12.25], [5.17, 10.97, 12.25], [2.59, 10.97, 14.83], [2.59, 7.32, 14.83], [0.0, 7.32, 17.42], [0.0, 10.97, 17.42], [2.65, 10.93, 20.1], [2.53, 7.3, 19.92], [5.04, 7.3, 22.38], [0.12, 10.82, 22.63], [0.06, 1.47, 46.66], [3.54, 2.92, 45.89], [1.79, 1.46, 45.26], [4.34, 2.93, 43.8], [0.91, 1.46, 43.04], [2.63, 2.93, 42.33], [0.06, 1.46, 40.86], [3.49, 2.92, 40.13], [1.75, 1.46, 39.39], [4.34, 2.92, 37.93], [0.9, 1.46, 37.19], [2.64, 2.93, 36.45], [0.06, 1.46, 34.99], [3.49, 2.92, 34.25], [1.75, 1.46, 33.52], [4.34, 2.92, 32.05], [0.9, 1.46, 31.32], [2.64, 2.93, 30.58], [0.04, 1.47, 29.13], [3.5, 2.93, 28.41], [1.76, 1.46, 27.68], [4.4, 2.91, 26.23], [0.97, 1.45, 25.6], [2.68, 2.85, 24.84], [0.06, 4.39, 46.66], [3.54, 5.85, 45.89], [1.79, 4.39, 45.26], [4.34, 5.85, 43.8], [0.91, 4.39, 43.04], [2.63, 5.85, 42.33], [0.06, 4.39, 40.86], [3.49, 5.85, 40.13], [1.75, 4.39, 39.39], [4.34, 5.85, 37.93], [0.9, 4.38, 37.19], [2.64, 5.85, 36.45], [0.06, 4.39, 34.99], [3.49, 5.85, 34.25], [1.75, 4.39, 33.52], [4.34, 5.85, 32.05], [0.9, 4.38, 31.32], [2.64, 5.85, 30.58], [0.06, 4.4, 29.1], [3.49, 5.85, 28.39], [1.76, 4.39, 27.61], [4.37, 5.86, 26.17], [0.97, 4.36, 25.48], [2.67, 5.91, 24.72], [0.06, 7.32, 46.66], [3.54, 8.78, 45.89], [1.79, 7.32, 45.26], [4.34, 8.78, 43.8], [0.91, 7.32, 43.04], [2.63, 8.78, 42.33], [0.06, 7.31, 40.86], [3.49, 8.78, 40.13], [1.75, 7.32, 39.39], [4.34, 8.77, 37.93], [0.9, 7.31, 37.19], [2.64, 8.78, 36.45], [0.06, 7.31, 34.99], [3.49, 8.78, 34.25], [1.75, 7.32, 33.52], [4.34, 8.77, 32.05], [0.9, 7.31, 31.32], [2.64, 8.78, 30.58], [0.04, 7.32, 29.12], [3.49, 8.78, 28.39], [1.75, 7.31, 27.65], [4.37, 8.78, 26.17], [0.96, 7.31, 25.58], [2.68, 8.73, 24.73], [0.06, 10.25, 46.66], [3.54, 11.7, 45.89], [1.79, 10.24, 45.26], [4.34, 11.7, 43.8], [0.91, 10.24, 43.04], [2.63, 11.71, 42.33], [0.06, 10.24, 40.86], [3.49, 11.7, 40.13], [1.75, 10.24, 39.39], [4.34, 11.7, 37.93], [0.9, 10.24, 37.19], [2.64, 11.7, 36.45], [0.06, 10.24, 34.99], [3.49, 11.7, 34.25], [1.75, 10.24, 33.52], [4.34, 11.7, 32.05], [0.9, 10.24, 31.32], [2.64, 11.7, 30.58], [0.06, 10.23, 29.1], [3.5, 11.7, 28.41], [1.77, 10.23, 27.6], [4.4, 11.72, 26.22], [0.97, 10.27, 25.48], [2.68, 11.79, 24.83], [0.06, 13.17, 46.66], [3.54, 14.63, 45.89], [1.79, 13.17, 45.26], [4.34, 14.63, 43.8], [0.91, 13.17, 43.04], [2.63, 0.0, 42.33], [0.06, 13.17, 40.86], [3.49, 14.63, 40.13], [1.75, 13.17, 39.39], [4.34, 14.63, 37.93], [0.9, 13.16, 37.19], [2.64, 0.0, 36.45], [0.06, 13.17, 34.99], [3.49, 14.63, 34.25], [1.75, 13.17, 33.52], [4.34, 14.63, 32.05], [0.9, 13.16, 31.32], [2.64, 0.0, 30.58], [0.04, 13.16, 29.13], [3.49, 14.63, 28.41], [1.76, 13.17, 27.68], [4.36, 0.0, 26.21], [0.97, 13.18, 25.6], [2.67, 0.0, 24.76]], "relaxed_positions_A": [[0.0, 7.32, 7.18], [0.0, 3.66, 7.1], [2.59, 3.66, 9.63], [2.58, 0.0, 9.62], [0.0, 0.0, 12.25], [5.17, 3.66, 12.25], [2.59, 3.66, 14.83], [2.59, 0.0, 14.83], [0.0, 0.0, 17.42], [0.0, 3.66, 17.42], [2.68, 3.68, 20.08], [2.57, 14.62, 19.93], [5.13, 14.62, 22.38], [0.18, 3.8, 22.64], [0.0, 0.0, 7.18], [0.0, 10.98, 7.1], [2.59, 10.98, 9.63], [2.58, 7.32, 9.62], [0.0, 7.32, 12.25], [5.17, 10.97, 12.25], [2.59, 10.97, 14.83], [2.59, 7.32, 14.83], [0.0, 7.32, 17.42], [0.0, 10.97, 17.42], [2.68, 10.94, 20.08], [2.53, 7.31, 19.92], [5.02, 7.31, 22.42], [0.18, 10.81, 22.64], [0.06, 1.47, 46.67], [3.53, 2.93, 45.91], [1.78, 1.47, 45.27], [4.34, 2.93, 43.81], [0.9, 1.47, 43.06], [2.63, 2.93, 42.35], [0.05, 1.46, 40.88], [3.48, 2.93, 40.15], [1.75, 1.47, 39.41], [4.33, 2.93, 37.94], [0.9, 1.46, 37.21], [2.64, 2.93, 36.47], [0.05, 1.46, 35.0], [3.48, 2.93, 34.27], [1.75, 1.47, 33.53], [4.33, 2.93, 32.07], [0.9, 1.46, 31.33], [2.64, 2.93, 30.6], [0.03, 1.47, 29.15], [3.48, 2.93, 28.41], [1.74, 1.47, 27.69], [4.34, 2.93, 26.21], [0.96, 1.46, 25.62], [2.68, 2.87, 24.73], [0.06, 4.4, 46.67], [3.53, 5.85, 45.91], [1.78, 4.39, 45.27], [4.34, 5.85, 43.81], [0.9, 4.39, 43.06], [2.63, 5.86, 42.35], [0.05, 4.39, 40.88], [3.48, 5.85, 40.15], [1.75, 4.39, 39.41], [4.33, 5.85, 37.94], [0.9, 4.39, 37.21], [2.64, 5.86, 36.47], [0.05, 4.39, 35.0], [3.48, 5.85, 34.27], [1.75, 4.39, 33.53], [4.33, 5.85, 32.07], [0.9, 4.39, 31.33], [2.64, 5.86, 30.6], [0.04, 4.39, 29.13], [3.48, 5.85, 28.4], [1.74, 4.39, 27.63], [4.34, 5.84, 26.18], [0.97, 4.36, 25.53], [2.66, 5.87, 24.71], [0.06, 7.32, 46.67], [3.53, 8.78, 45.91], [1.78, 7.32, 45.27], [4.34, 8.78, 43.81], [0.9, 7.32, 43.06], [2.63, 8.78, 42.35], [0.05, 7.32, 40.88], [3.48, 8.78, 40.15], [1.75, 7.32, 39.41], [4.33, 8.78, 37.94], [0.9, 7.31, 37.21], [2.64, 8.78, 36.47], [0.05, 7.32, 35.0], [3.48, 8.78, 34.27], [1.75, 7.32, 33.53], [4.33, 8.78, 32.07], [0.9, 7.31, 31.33], [2.64, 8.78, 30.6], [0.03, 7.31, 29.13], [3.48, 8.79, 28.4], [1.75, 7.32, 27.67], [4.34, 8.79, 26.18], [0.96, 7.32, 25.61], [2.66, 8.76, 24.71], [0.06, 10.25, 46.67], [3.53, 11.7, 45.91], [1.78, 10.25, 45.27], [4.34, 11.71, 43.81], [0.9, 10.24, 43.06], [2.63, 11.71, 42.35], [0.05, 10.24, 40.88], [3.48, 11.7, 40.15], [1.75, 10.24, 39.41], [4.33, 11.7, 37.94], [0.9, 10.24, 37.21], [2.64, 11.71, 36.47], [0.05, 10.24, 35.0], [3.48, 11.7, 34.27], [1.75, 10.24, 33.53], [4.33, 11.7, 32.07], [0.9, 10.24, 31.33], [2.64, 11.71, 30.6], [0.04, 10.24, 29.13], [3.48, 11.7, 28.41], [1.74, 10.24, 27.63], [4.34, 11.7, 26.21], [0.98, 10.27, 25.53], [2.68, 11.77, 24.73], [0.06, 13.18, 46.67], [3.53, 14.63, 45.91], [1.78, 13.17, 45.27], [4.34, 14.63, 43.81], [0.9, 13.17, 43.06], [2.63, 0.0, 42.35], [0.05, 13.17, 40.88], [3.48, 14.63, 40.15], [1.75, 13.17, 39.41], [4.33, 14.63, 37.94], [0.9, 13.17, 37.21], [2.64, 0.0, 36.47], [0.05, 13.17, 35.0], [3.48, 14.63, 34.27], [1.75, 13.17, 33.53], [4.33, 14.63, 32.07], [0.9, 13.17, 31.33], [2.64, 0.0, 30.6], [0.03, 13.16, 29.14], [3.48, 14.63, 28.42], [1.74, 13.17, 27.69], [4.34, 0.0, 26.21], [0.96, 13.17, 25.62], [2.64, 0.0, 24.76]], "largest_force_eV_per_A": 0.039}, "run_times": ["structure search with the learned potential PET-MAD and D3 (148 atoms): 161 s on 16 vCPUs (Intel Xeon).", "r²SCAN+rVV10 potentials and edges of a bulk crystal in our DFT code, 2 runs (2 to 6 atoms): 3 to 6 s each on 16 vCPUs (AMD EPYC).", "HSE06 band edges of a bulk crystal in our DFT code, 2 runs (2 to 6 atoms): 5 s each on 16 vCPUs (AMD EPYC).", "r²SCAN+rVV10 relaxation of a slab in our DFT code, 3 runs (28 to 148 atoms): 29 to 1,424 s each on 16 vCPUs (AMD EPYC, Intel Xeon).", "r²SCAN+rVV10 single point of a slab in our DFT code, 3 runs (28 to 148 atoms): 43 to 214 s each on 16 vCPUs (AMD EPYC, Intel Xeon)."]}